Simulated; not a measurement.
{"property": "how strain changes a point defect's energies", "host": "polar orthorhombic HfO2", "formula": "HfO2", "defect": "C on a site of O paired with La on a site of Hf", "symbol": "C_O–La_Hf", "method": "Plane-wave PAW DFT, in a supercell of 144 sites with one k-point away from Γ, Gaussian smearing of 0.01 eV and no symmetry, at 0 K and without vibrations, dispersion or spin–orbit coupling. Each charge starts from its own lowest site, structure and spin, which a search of many sites, rebonded shapes and random moves had found in r²SCAN and HSE06, without strain and with an older build. HSE06 relaxed the atoms to 0.005 eV/Å without strain, and to 0.01 at each strain of the series. DD-r²SCAN and r²SCAN each moved the atoms again, without strain. Each method has its own lattice and elastic constants, and its cutoff's middle is 510 eV in HSE06, 570 eV in DD-r²SCAN and 570 eV in r²SCAN. DD-r²SCAN is a dielectric-dependent global hybrid on r²SCAN, whose 21.2% of exact exchange is the inverse of r²SCAN's optical permittivity. Each relaxed cell was searched for lower electronic states, with an open shell's net spin held. A strained one starts from the unstrained structure and magnetic order, so another form may come lower under strain. Dipoles come from the stress less the perfect supercell's, averaged over the defect's own symmetry. Charged formation energies have Kumagai and Oba's correction, with r²SCAN's static permittivity and its slope in the strain. Their dipoles take the band edge's own slope, in place of the program's estimated offset.", "known_error": "Against measurements, and as a share of their mean size, HSE06 missed the volumes of 12 dopants in Si, Ge, GaAs and diamond by 20% on average, the pressure shifts of 16 levels in Si, Ge, GaAs and InP by 19%, and the traceless dipoles of 6 defects in Si and diamond by 26%, with every clear sign right. Most of those levels' shifts are largely the band's own. No other host was checked, and so no oxide or nitride.", "definitions": "Strain and stress are positive in tension. The conventional cell's a lies along x and its b in the plane of x and y, and tensors are listed as xx, yy, zz, yz, xz and xy. The elastic dipole is minus the formation energy's slope in the strain, with the atoms' chemical potentials fixed. The relaxation volume is that energy's slope in the pressure, where 1 Å³ is 6.24 meV/GPa. It's the crystal's change of volume at a fixed number of sites. An atom's listed neighbours are only its nearest, and may leave out bonds that are over about a tenth longer. A charged defect's values depend on where its electrons go, and have the Fermi level tied to the valence band's top unless they name the conduction band. Where a strain splits either edge, dipoles and slopes take its mean, while the series takes the highest valence state and the lowest conduction one. Under biaxial strain the crystal is a film on the named plane with a free face, and under uniaxial stress a bar along the named direction with free sides, both by linear elasticity. The values hold only for the printed form and its copies under the host's symmetry. Any form on an unlike site or along an unlike bond wasn't strained, though it can lie close in energy and have slopes of the other sign.", "notes": ["By the search it can also take the charge -3, -2 and +5, at which it wasn't strained.", "All the methods share a supercell and k-point that needn't have the host's symmetry. Where an unpaired electron has nearly equal orbitals to choose from, that can pick one or turn the dipole."], "host_crystal": {"space_group": "Pca2_1", "a_b_c_Å": {"HSE06": [5.245, 5.034, 5.061], "DD-r²SCAN": [5.226, 5.017, 5.043], "r²SCAN": [5.246, 5.03, 5.059]}, "volume_per_atom_Å3": {"HSE06": 11.14, "DD-r²SCAN": 11.02, "r²SCAN": 11.12}, "bulk_modulus_GPa": {"HSE06": 222, "DD-r²SCAN": 235, "r²SCAN": 223}, "elastic_constants_in_HSE06_GPa": {"C11": 384, "C12": 146, "C13": 108, "C22": 425, "C23": 134, "C33": 416, "C44": 100, "C55": 93, "C66": 137}, "band_gap_eV": {"HSE06": 6.09, "DD-r²SCAN": 6.9, "r²SCAN": 4.94}, "gap_under_pressure_meV_per_GPa": {"HSE06": 8.8, "DD-r²SCAN": 11.3, "r²SCAN": 11.1}, "dipole_to_add_per_unit_charge_for_the_conduction_band_in_HSE06_eV": [-0.1, 2.9, 3.4, 0.0, 0.0, 0.0]}, "states": [{"charge": 1, "net_spin_μB": 0, "structure_in_HSE06": {"point_group_within_0.1_Å": "1", "in_words": "One La has 6 O at 2.28 to 2.44 Å, 1 C at 2.77 Å and 1 O at 2.79 Å, and lies 0.29 Å from a site of Hf, which in the perfect crystal has 7 neighbours at a mean 2.15 Å. One C lies between the sites, with 2 O at 1.48 to 1.49 Å and 1 Hf at 2.14 Å. A site of O, which in the perfect crystal has 4 neighbours at a mean 2.18 Å, is empty, with 1 La at 1.86 Å, 2 Hf at 2.39 Å and 1 Hf at 2.70 Å from its middle. The host's other largest moves are Hf by 0.60 Å, O by 0.47 Å, O by 0.37 Å and O by 0.32 Å.", "nearest_atoms_Å": ["C 0.55 0.77 0.81", "La -0.88 -0.86 -0.92", "O 1.05 2.16 0.79", "O 0.58 0.29 2.22", "Hf -1.18 1.69 1.68", "O -0.08 -2.71 -1.98", "O -1.68 -1.91 1.01", "Hf 2.12 -0.93 1.34", "Hf 1.74 1.50 -1.21", "O 0.69 0.22 -2.41", "O -2.82 -1.94 -1.91", "O -2.46 0.55 0.31", "O -2.17 0.58 -2.42", "O 0.94 -2.40 0.54"]}, "Bader_charges_and_volumes_in_HSE06": "La +2.18 e and 16.6 Å³; C -0.15 e and 9.6 Å³; the perfect host's Hf +2.78 e and 9.7 Å³; the perfect host's O -1.39 e and 11.9 Å³", "elastic_dipole_eV": {"HSE06": [34.7, 17.7, 16.8, -2.3, -8.6, -2.0], "DD-r²SCAN": [35.7, 18.5, 17.0, -2.3, -8.5, -2.8], "r²SCAN": [34.1, 17.8, 16.5, -2.1, -8.1, -2.7]}, "relaxation_volume_Å3": {"HSE06": 17.1, "DD-r²SCAN": 16.4, "r²SCAN": 16.7}, "relaxation_volume_with_the_Fermi_level_at_the_conduction_band_Å3": {"HSE06": 18.5, "DD-r²SCAN": 18.2, "r²SCAN": 18.4}, "slopes_of_the_formation_energy": {"meV_per_%_of_biaxial_strain": {"(0 0 1)": {"HSE06": -426, "DD-r²SCAN": -440, "r²SCAN": -421}}, "meV_per_%_of_strain_under_uniaxial_stress": {"[1 0 0]": {"HSE06": -268, "DD-r²SCAN": -271, "r²SCAN": -259}}}}, {"charge": 0, "net_spin_μB": 1, "structure_in_HSE06": {"point_group_within_0.04_Å": "1", "in_words": "One La has 6 O at 2.28 to 2.45 Å, 1 C at 2.58 Å and 1 O at 2.77 Å, and lies 0.27 Å from a site of Hf, which in the perfect crystal has 7 neighbours at a mean 2.15 Å. One C has 1 O at 1.41 Å and 2 Hf at 2.14 to 2.17 Å, and lies 0.88 Å from a site of O, which in the perfect crystal has 4 neighbours at a mean 2.18 Å. The host's other largest moves are Hf by 0.46 Å and O by 0.35 Å. The largest moments, in μB, are 0.46 on C and 0.14 on O.", "nearest_atoms_Å": ["C 0.68 0.89 0.64", "La -0.68 -0.90 -0.64", "O 1.19 2.14 1.03", "Hf -0.85 1.56 1.97", "Hf 1.97 1.43 -1.02", "O 0.10 -2.77 -1.67", "O -1.48 -1.95 1.31", "O 0.87 0.16 -2.19", "O -1.98 0.54 -2.12", "O -2.26 0.48 0.61", "O -2.64 -1.99 -1.60", "O 1.11 -2.41 0.84"]}, "Bader_charges_and_volumes_in_HSE06": "La +2.17 e and 16.4 Å³; C -0.57 e and 10.9 Å³", "elastic_dipole_eV": {"HSE06": [23.8, 18.4, 28.0, -1.7, -7.4, -1.6], "DD-r²SCAN": [25.6, 19.6, 29.2, -1.8, -7.9, -1.8], "r²SCAN": [24.4, 18.7, 27.9, -1.7, -7.5, -1.9]}, "relaxation_volume_Å3": {"HSE06": 17.1, "DD-r²SCAN": 17.1, "r²SCAN": 17.2}, "slopes_of_the_formation_energy": {"meV_per_%_of_biaxial_strain": {"(0 0 1)": {"HSE06": -259, "DD-r²SCAN": -277, "r²SCAN": -264}}, "meV_per_%_of_strain_under_uniaxial_stress": {"[1 0 0]": {"HSE06": -138, "DD-r²SCAN": -145, "r²SCAN": -139}}}}, {"charge": -1, "net_spin_μB": 0, "structure_in_HSE06": {"point_group_within_0.1_Å": "1", "in_words": "One La has 6 O at 2.29 to 2.47 Å, 1 C at 2.45 Å and 1 O at 2.80 Å, and lies 0.29 Å from a site of Hf, which in the perfect crystal has 7 neighbours at a mean 2.15 Å. One C has 1 O at 1.56 Å and 2 Hf at 2.11 to 2.12 Å, and lies 0.72 Å from a site of O, which in the perfect crystal has 4 neighbours at a mean 2.18 Å. The host's other largest moves are O by 0.36 Å, Hf by 0.32 Å and O by 0.32 Å.", "nearest_atoms_Å": ["C 0.69 0.80 0.63", "La -0.69 -0.81 -0.62", "O 1.23 2.18 1.09", "Hf -0.80 1.59 1.89", "Hf 1.87 1.51 -0.98", "O 0.07 -2.69 -1.66", "O -1.51 -1.87 1.33", "O 0.82 0.25 -2.21", "O -2.28 0.56 0.61", "O -2.01 0.64 -2.12", "O -2.68 -1.91 -1.60", "O 1.09 -2.36 0.87"]}, "Bader_charges_and_volumes_in_HSE06": "La +2.13 e and 16.3 Å³; C -1.07 e and 11.6 Å³", "elastic_dipole_eV": {"HSE06": [20.2, 18.7, 30.1, -1.6, -6.8, -1.8], "DD-r²SCAN": [22.2, 20.2, 31.7, -1.7, -7.1, -1.9], "r²SCAN": [21.0, 19.3, 30.3, -1.6, -6.8, -1.9]}, "relaxation_volume_Å3": {"HSE06": 16.8, "DD-r²SCAN": 17.0, "r²SCAN": 17.1}, "relaxation_volume_with_the_Fermi_level_at_the_conduction_band_Å3": {"HSE06": 15.4, "DD-r²SCAN": 15.2, "r²SCAN": 15.3}, "slopes_of_the_formation_energy": {"meV_per_%_of_biaxial_strain": {"(0 0 1)": {"HSE06": -214, "DD-r²SCAN": -234, "r²SCAN": -221}}, "meV_per_%_of_strain_under_uniaxial_stress": {"[1 0 0]": {"HSE06": -98, "DD-r²SCAN": -105, "r²SCAN": -99}}}}], "levels": [{"transition": "(+1/0)", "above_the_valence_band_eV": {"HSE06": 3.23, "DD-r²SCAN": 3.51, "r²SCAN": 2.29}, "growth_of_its_distance_from_the_valence_band_meV_per_GPa": {"HSE06": 0, "DD-r²SCAN": 5, "r²SCAN": 3}, "growth_of_its_distance_from_the_conduction_band_meV_per_GPa": {"HSE06": 9, "DD-r²SCAN": 7, "r²SCAN": 8}}, {"transition": "(0/-1)", "above_the_valence_band_eV": {"HSE06": 3.27, "DD-r²SCAN": 3.74, "r²SCAN": 2.51}, "growth_of_its_distance_from_the_valence_band_meV_per_GPa": {"HSE06": -2, "DD-r²SCAN": -1, "r²SCAN": -1}, "growth_of_its_distance_from_the_conduction_band_meV_per_GPa": {"HSE06": 11, "DD-r²SCAN": 12, "r²SCAN": 12}}], "agreement_of_the_methods": "Each of the defect's volumes and slopes has 3 methods. Of the 14 that aren't close to zero, they differ on the sign of 1 (the shift of (+1/0) from the valence band), and their range is a median 5% of the largest size. They differ on the order of the charges' volumes.", "series_in_HSE06": {"hydrostatic_pressure": {"volume_change_%": [-1.5, 0.0, 1.5], "pressure_GPa": [3.48, 0.0, -3.15], "band_gap_eV": [6.121, 6.085, 6.062], "charge_+1": {"change_in_formation_energy_meV": [351, 0, -357], "the_same_at_the_conduction_band_meV": [386, 0, -380], "mean_distance_from_La_to_its_6_nearest_O_Å": [2.379, 2.392, 2.405], "mean_distance_from_C_to_its_2_nearest_O_Å": [1.486, 1.485, 1.484]}, "charge_0": {"change_in_formation_energy_meV": [359, 0, -349], "mean_distance_from_La_to_its_6_nearest_O_Å": [2.386, 2.399, 2.412], "mean_distance_from_C_to_its_1_nearest_O_Å": [1.407, 1.408, 1.409]}, "charge_-1": {"change_in_formation_energy_meV": [356, 0, -338], "mean_distance_from_La_to_its_6_nearest_O_Å": [2.397, 2.409, 2.423], "mean_distance_from_C_to_its_1_nearest_O_Å": [1.555, 1.559, 1.563]}, "(+1/0)_above_the_valence_band_eV": [3.238, 3.229, 3.237], "(0/-1)_above_the_valence_band_eV": [3.265, 3.268, 3.28]}, "biaxial_strain_on_(0 0 1)": {"strain_%": [-2.0, -1.0, 0.0, 1.0, 2.0], "stress_GPa": [-10.51, -5.04, 0.0, 4.52, 8.34], "volume_change_per_unit_strain": 1.42, "band_gap_eV": [6.093, 6.098, 6.085, 6.081, 6.102], "rise_of_the_valence_top_beyond_its_mean_slope_meV": [17, -2, 0, -3, -18], "charge_+1": {"change_in_formation_energy_meV": [847, 420, 0, -426, -849], "the_same_at_the_conduction_band_meV": [854, 432, 0, -430, -832], "mean_distance_from_La_to_its_6_nearest_O_Å": [2.373, 2.382, 2.392, 2.403, 2.414], "mean_distance_from_C_to_its_2_nearest_O_Å": [1.487, 1.486, 1.485, 1.484, 1.482]}, "charge_0": {"change_in_formation_energy_meV": [504, 257, 0, -257, -501], "mean_distance_from_La_to_its_6_nearest_O_Å": [2.379, 2.389, 2.399, 2.41, 2.422], "mean_distance_from_C_to_its_1_nearest_O_Å": [1.397, 1.403, 1.408, 1.413, 1.418]}, "charge_-1": {"change_in_formation_energy_meV": [410, 218, 0, -207, -385], "mean_distance_from_La_to_its_6_nearest_O_Å": [2.39, 2.399, 2.409, 2.421, 2.433], "mean_distance_from_C_to_its_1_nearest_O_Å": [1.54, 1.551, 1.559, 1.568, 1.575]}, "(+1/0)_above_the_valence_band_eV": [2.886, 3.066, 3.229, 3.398, 3.577], "(0/-1)_above_the_valence_band_eV": [3.175, 3.23, 3.268, 3.319, 3.384], "notes": ["At +1% and +2%, the two levels of the charge 0 are in reverse order, so it isn't stable at any Fermi level there."]}, "uniaxial_stress_along_[1 0 0]": {"strain_%": [-1.0, 0.0, 1.0], "stress_GPa": [-3.36, 0.0, 3.11], "volume_change_per_unit_strain": 0.54, "band_gap_eV": [6.071, 6.085, 6.102], "charge_+1": {"change_in_formation_energy_meV": [264, 0, -267], "the_same_at_the_conduction_band_meV": [249, 0, -250], "mean_distance_from_La_to_its_6_nearest_O_Å": [2.388, 2.392, 2.396], "mean_distance_from_C_to_its_2_nearest_O_Å": [1.49, 1.485, 1.482]}, "charge_0": {"change_in_formation_energy_meV": [138, 0, -135], "mean_distance_from_La_to_its_6_nearest_O_Å": [2.395, 2.399, 2.403], "mean_distance_from_C_to_its_1_nearest_O_Å": [1.407, 1.408, 1.409]}, "charge_-1": {"change_in_formation_energy_meV": [101, 0, -95], "mean_distance_from_La_to_its_6_nearest_O_Å": [2.406, 2.409, 2.413], "mean_distance_from_C_to_its_1_nearest_O_Å": [1.559, 1.559, 1.559]}, "(+1/0)_above_the_valence_band_eV": [3.104, 3.229, 3.361], "(0/-1)_above_the_valence_band_eV": [3.231, 3.268, 3.309], "notes": ["At +1%, the two levels of the charge 0 are in reverse order, so it isn't stable at any Fermi level there."]}}, "run_times": ["HSE06 relaxation and search for lower states of the perfect supercell, in the DFT code (144 atoms): 43 s on one H200.", "HSE06 relaxation and search for lower states, in the DFT code, 3 runs (144 atoms): 43 to 54 s each on one H100.", "HSE06 relaxations and searches for lower states under strain of the perfect supercell, in the DFT code, 3 runs (144 atoms): 71 to 142 s each on one H200.", "HSE06 relaxations and searches for lower states under strain, in the DFT code, 3 runs (144 atoms): 281 to 303 s each on one H100.", "DD-r²SCAN relaxation and search for lower states of the perfect supercell, in the DFT code (144 atoms): 57 s on one H100.", "DD-r²SCAN relaxation and search for lower states, in the DFT code, 3 runs (144 atoms): 56 to 65 s each on one H100.", "r²SCAN relaxation and search for lower states of the perfect supercell, in the DFT code (144 atoms): 171 s on 16 vCPUs (AMD EPYC).", "r²SCAN relaxation and search for lower states, in the DFT code, 3 runs (144 atoms): 280 to 352 s each on 16 vCPUs (AMD EPYC 9755, Intel Xeon)."]}